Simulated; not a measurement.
{"material": "P6₃mc AlN(10-10) on I-42d CuAlS₂(101)", "family": "junctions of semiconductors and insulators", "design": {"substrate": "CuAlS2", "film": "AlN", "fit": 1}, "method": "One abrupt interface between two stoichiometric slabs in vacuum, at 0 K, with the film strained to the substrate. Indices are on the axes of each space group's standard setting. Each crystal was relaxed beforehand in r²SCAN+rVV10 in VASP. The learned potential PET-MAD ranked its faces and endings, and with D3 chose the arrangement, and but for magnetic metals and some other magnets set the film's thinning and inner displacements and each slab's far face, which DFT holds as they are. r²SCAN+rVV10 in our DFT code (PAW, 480 eV, dipole correction) relaxed up to 6 Å on each side of the interface, and the same atoms of each slab alone, for up to three pairs of endings. The values are those of the pair with the highest work of separation less the cost of its two cuts, which is the potential's less what the bare slabs gain in DFT. A further search with PET-MAD and D3 then tried the film's other turns and mirror images, with the endings that had ranked first. The best placing of each was relaxed in the same way. They're ranked against single points of the first search's leading pair on that build. Another orientation is ranked by its joined cell's energy, as far as that holds with and without the change in the bare film's. A lead of under 0.05 J/m² counts as a tie, or under 0.2 where a cell has rearranged. Band edges are those of the unstrained bulk crystals in HSE06, plus any spin–orbit shift, lined up by the atoms' potentials in each slab's middle, and followed to the interface along any field there. The spin–orbit shifts of CuAlS₂ are from r²SCAN in VASP.", "check_against_measurements": {"summary": "The valence offsets were compared with published measurements on 103 pairs, whatever face was measured, and the conduction offsets on 40, many of them derived from measured gaps. They were 0.91 and 0.93 eV off (root mean square). Half of the valence offsets were within 0.38 eV, but 19 missed by over 1 eV, and the worst by 3.9 eV. Sorted afterwards, those with a face that is said to be made neutral by a partly filled plane, or with a warning of a field, did no better than predicting no change, and those with a gap of over 6 eV were about 1.2 eV off. The work and the dipole are unchecked. About a fifth of the library was added after this comparison: most of its magnets, ordered alloys and semimetals, every crystal of over 24 atoms, and those with Pr, Nd or a noble gas.", "properties": {"valence offset": {"bar": "missed, with a mean error in a change of 0.92 eV, against a bar of 0.35 and 1.76 for predicting no change", "least_change_taken_as_resolved": "0.95 eV"}, "conduction offset": {"bar": "missed, with a mean error in a change of 0.70 eV, against a bar of 0.35 and 1.42 for predicting no change", "least_change_taken_as_resolved": "0.95 eV"}}}, "known_limit": "Our DFT code often warns that a k-mesh, which is shifted off Γ, lacks the crystal's symmetry. For 107 bulk crystals with that warning, the HSE06 gaps were within 0.1 eV of VASP's. Its effect on the slabs is untested.", "warnings": ["Nothing tests how far the two crystals would react in time, or whether this interface could be grown. Other faces, endings or oxygen contents can give very different values."], "caution": "Some of these results are doubtful; see the notes after them.", "substrate": {"formula": "CuAlS2", "space_group": "I-42d", "lattice_lengths_A": [5.277, 5.277, 10.446], "face": "(101)", "cells_in_the_ending": 1, "outer_planes_before_relaxing": "S, Al at 0.6 Å, S at 1.1 Å, Al at 1.7 Å", "on_the_relaxed_bare_face": "each element's outermost atom lies at a depth of 0.0 Å for S, 1.2 Å for Al and 2.8 Å for Cu", "hse06_gap_eV": 3.14, "r2scan_rvv10_gap_without_spin_orbit_coupling_eV": 2.23, "spin_orbit_coupling_included": true, "bare_ionisation_energy_eV": 6.51, "bare_electron_affinity_eV": 3.37}, "film": {"formula": "AlN", "space_group": "P6_3mc", "lattice_lengths_A": [3.102, 3.102, 4.972], "face": "(10-10)", "cells_in_the_ending": 1, "outer_planes_before_relaxing": "AlN, AlN at 0.9 Å, AlN at 2.7 Å", "on_the_relaxed_bare_face": "each element's outermost atom lies at a depth of 0.0 Å for N and 0.2 Å for Al", "note": "The lattice lengths are the unstrained crystal's, and the bare levels the strained film's.", "hse06_gap_eV": 5.64, "r2scan_rvv10_gap_without_spin_orbit_coupling_eV": 4.91, "spin_orbit_coupling_included": false, "bare_ionisation_energy_eV": 6.79, "bare_electron_affinity_eV": 1.15}, "fit": "6 cells of AlN(10-10) on 3 of CuAlS₂(101), in 92.6 Å² and 264 atoms; the film is strained by +3.5% and −3.2% in the plane and −0.1% along its normal", "values": {"valence_offset_eV": -1.63, "conduction_offset_eV": 0.88, "work_of_separation_J_per_m2": 1.61, "shortest_distance_across_A": 1.89, "interface_dipole_eV": -1.35, "alignment": "straddling (type I), with the lower conduction edge in CuAlS₂ and the higher valence edge in CuAlS₂"}, "standard_errors": {"work_of_separation_J_per_m2": 0.01, "valence_offset_eV": 0.13, "conduction_offset_eV": 0.13, "shortest_distance_across_A": 0.01}, "definitions": {"valence_offset_eV": "The film's valence edge less the substrate's.", "conduction_offset_eV": "The film's conduction edge less the substrate's.", "work_of_separation_J_per_m2": "The energy to part the interface into two relaxed slabs, with the film still strained.", "shortest_distance_across_A": "The shortest distance between an atom of the substrate and one of the film.", "interface_dipole_eV": "How far joining raises the film's levels against the substrate's, from where a common vacuum level puts them.", "standard_errors": "Rough allowances for tied endings, a field in a slab, charge in r²SCAN's bands or a semimetal's gap on the k-mesh. They aren't statistical, and leave out the method's own error."}, "search": ["the learned potential PET-MAD, with D3's dispersion, relaxed 32 placings of 2 pairs of endings in its first search and 32 more in its further one, and has a work of separation of 1.64 J/m² for the reported placing", "CuAlS₂ ends, before relaxing and in one cell of its face, in S, Al at 0.6 Å, S at 1.1 Å, Al at 1.7 Å", "AlN ends, before relaxing and in one cell of its face, in AlN, AlN at 0.9 Å, AlN at 2.7 Å"], "other_endings": ["in the same functional, on the earlier build, with the film in another orientation, which ranks 0.18 J/m² behind: valence offset −0.98 eV, conduction offset +1.53 eV, dipole −0.67 eV and work of separation 1.44 J/m², with N–Al nearest across (its joined cell's furthest atom, of S, moved 0.60 Å)", "in the same functional, on the earlier build, with CuAlS₂ ending in Cu, S at 0.6 Å, Cu at 1.2 Å, S at 1.8 Å and the film in another orientation, which ranks 0.03 J/m² behind the reported endings in that orientation: valence offset −1.23 eV, conduction offset +1.28 eV, dipole −0.66 eV and work of separation 1.41 J/m², with a bare ionisation energy of 6.24 eV for CuAlS₂ and N–Cu nearest across (its joined cell's furthest atom, of Cu, moved 1.40 Å; less sure, for a rearranged joined cell)"], "bonding": "shortest distance across 1.89 Å (N–Al, the film's atom first); contacts within 1.17 times their covalent radii and 0.7 Å of both atoms' shortest: N–Al 3.2 per nm² at 1.89–1.91 Å, Al–S 4.3 per nm² at 2.23–2.56 Å", "structure": {"cell_A": [[-2.639, -5.852, 0.0], [13.193, -5.852, 0.0], [0.0, 0.0, 50.4]], "symbols": "Cu S Cu S Al S Al S Cu S Cu S Al S Al S Cu S Cu S Al S Al S Cu S Cu S Al S Al S Cu S Cu S Al S Al S Cu S Cu S Al S Al S Cu S Cu S Al S Al S Cu S Cu S Al S Al S Cu S Cu S Al S Al S Cu S Cu S Al S Al S Cu S Cu S Al S Al S Cu S Cu S Al S Al S Al N Al N Al N Al N Al N Al N Al N Al N Al N Al N Al N Al N Al N Al N Al N Al N Al N Al N Al N Al N Al N Al N Al N Al N Al N Al N Al N Al N Al N Al N Al N Al N Al N Al N Al N Al N Al N Al N Al N Al N Al N Al N Al N Al N Al N Al N Al N Al N Al N Al N Al N Al N Al N Al N Al N Al N Al N Al N Al N Al N Al N Al N Al N Al N Al N Al N Al N Al N Al N Al N Al N Al N Al N Al N Al N Al N Al N Al N Al N Al N Al N Al N Al N Al N", "substrate_atoms": 96, "positions_from_the_learned_potential_A": [[2.54, -3.17, 7.65], [0.99, -1.87, 7.04], [-0.33, -6.45, 8.28], [-1.21, -4.33, 8.58], [0.09, -2.46, 8.99], [1.39, -6.59, 9.7], [2.63, -4.79, 10.28], [1.31, -3.05, 10.84], [2.64, -1.28, 11.44], [-1.35, -5.38, 12.04], [-0.0, -3.62, 12.63], [3.96, -1.84, 13.25], [-0.0, -0.1, 13.8], [1.35, -4.19, 14.39], [2.64, -2.43, 14.98], [1.32, -0.68, 15.54], [0.0, -4.76, 16.16], [3.92, -3.0, 16.75], [-0.0, -1.24, 17.34], [1.32, -5.31, 17.96], [2.64, -3.57, 18.51], [1.35, -1.81, 19.1], [-0.01, -5.89, 19.67], [-1.32, -4.16, 20.25], [0.06, -2.43, 20.92], [1.31, -6.37, 21.4], [2.87, -4.72, 22.15], [1.42, -3.01, 22.69], [-0.08, -6.96, 23.11], [-1.29, -5.23, 23.85], [0.18, -3.61, 24.5], [1.66, -7.27, 24.46], [5.18, -9.02, 7.65], [3.62, -7.72, 7.04], [4.95, -6.45, 8.28], [4.07, -4.33, 8.58], [5.36, -2.46, 8.99], [6.67, -6.59, 9.7], [7.91, -4.79, 10.28], [6.59, -3.05, 10.84], [5.28, -7.13, 11.44], [3.92, -5.38, 12.04], [5.28, -3.62, 12.63], [6.6, -7.69, 13.25], [2.64, -5.95, 13.8], [6.63, -4.19, 14.39], [5.28, -8.28, 14.98], [3.96, -6.54, 15.54], [5.28, -4.76, 16.16], [6.56, -8.85, 16.75], [2.64, -7.09, 17.34], [6.6, -5.31, 17.96], [7.92, -3.57, 18.51], [3.99, -7.66, 19.1], [5.28, -5.89, 19.69], [3.99, -4.13, 20.25], [2.62, -8.18, 20.89], [6.58, -6.41, 21.45], [7.98, -4.66, 22.0], [4.05, -8.72, 22.61], [5.23, -6.89, 23.21], [4.14, -5.0, 24.02], [5.62, -3.22, 24.57], [6.61, -7.98, 24.66], [10.46, -9.02, 7.65], [8.9, -7.72, 7.04], [10.23, -6.45, 8.28], [9.35, -4.33, 8.58], [8.0, -8.32, 8.99], [11.94, -6.59, 9.7], [10.55, -10.64, 10.28], [9.22, -8.9, 10.84], [10.55, -7.13, 11.44], [9.2, -5.38, 12.04], [7.92, -9.47, 12.63], [11.87, -7.69, 13.25], [7.92, -5.95, 13.8], [9.27, -10.04, 14.39], [10.55, -8.28, 14.98], [9.24, -6.54, 15.54], [10.55, -4.76, 16.16], [11.84, -8.85, 16.75], [7.92, -7.09, 17.34], [11.87, -5.31, 17.96], [10.55, -9.42, 18.51], [9.27, -7.66, 19.1], [10.56, -5.9, 19.68], [9.28, -4.12, 20.22], [7.96, -8.22, 20.98], [11.81, -6.56, 21.42], [10.62, -10.71, 22.01], [9.2, -9.06, 22.74], [10.41, -7.21, 23.11], [9.13, -5.5, 23.76], [7.99, -9.87, 24.55], [12.07, -7.6, 24.57], [5.24, -4.06, 43.17], [3.63, -3.34, 43.36], [1.19, -7.52, 42.61], [-0.54, -6.76, 42.55], [3.35, -8.48, 40.69], [1.64, -7.72, 40.72], [1.83, -6.05, 39.86], [0.1, -5.29, 39.87], [5.34, -4.1, 38.05], [3.62, -3.34, 38.04], [1.16, -7.51, 37.17], [-0.56, -6.75, 37.18], [3.36, -8.49, 35.37], [1.64, -7.72, 35.36], [1.82, -6.05, 34.49], [0.1, -5.29, 34.5], [5.34, -4.1, 32.69], [3.62, -3.34, 32.68], [1.16, -7.51, 31.81], [-0.56, -6.75, 31.82], [3.34, -8.5, 30.03], [1.62, -7.73, 29.98], [1.82, -6.04, 29.15], [0.11, -5.25, 29.12], [5.34, -4.19, 27.35], [3.62, -3.36, 27.28], [1.0, -7.45, 26.58], [1.98, -0.88, 26.61], [9.64, -6.01, 43.17], [8.03, -5.29, 43.36], [5.58, -9.47, 42.61], [3.86, -8.71, 42.55], [7.75, -10.43, 40.69], [6.04, -9.67, 40.72], [6.23, -8.0, 39.86], [4.5, -7.24, 39.87], [9.74, -6.05, 38.05], [8.01, -5.29, 38.04], [5.56, -9.46, 37.17], [3.84, -8.7, 37.18], [7.76, -10.44, 35.37], [6.04, -9.68, 35.36], [6.22, -8.0, 34.49], [4.5, -7.24, 34.5], [9.74, -6.05, 32.69], [8.01, -5.29, 32.68], [5.56, -9.46, 31.81], [3.84, -8.7, 31.82], [7.76, -10.43, 30.02], [6.04, -9.69, 30.02], [6.19, -8.01, 29.21], [4.46, -7.28, 29.14], [9.76, -6.01, 27.23], [8.05, -5.23, 27.24], [5.52, -9.37, 26.53], [6.41, -2.95, 26.29], [0.84, -2.11, 43.17], [12.43, -7.24, 43.36], [9.98, -11.42, 42.61], [8.26, -10.66, 42.55], [-1.04, -6.53, 40.69], [10.43, -11.63, 40.72], [10.63, -9.95, 39.86], [8.9, -9.19, 39.87], [0.94, -2.15, 38.05], [12.41, -7.24, 38.04], [9.96, -11.41, 37.17], [8.23, -10.65, 37.18], [-1.04, -6.54, 35.37], [10.43, -11.63, 35.36], [10.62, -9.95, 34.49], [8.89, -9.19, 34.5], [0.94, -2.15, 32.69], [12.41, -7.24, 32.68], [9.96, -11.41, 31.81], [8.23, -10.65, 31.82], [-1.01, -6.55, 29.99], [10.46, -11.62, 29.99], [10.64, -9.94, 29.14], [8.93, -9.21, 29.16], [0.93, -2.15, 27.33], [12.41, -7.22, 27.4], [10.07, -11.46, 26.5], [8.38, -10.57, 26.27], [3.92, -6.98, 43.17], [2.32, -6.27, 43.36], [2.51, -4.59, 42.61], [0.78, -3.84, 42.55], [4.67, -5.56, 40.69], [2.96, -4.8, 40.72], [3.15, -3.13, 39.86], [1.42, -2.36, 39.87], [4.02, -7.02, 38.05], [2.3, -6.26, 38.04], [2.48, -4.59, 37.17], [0.76, -3.82, 37.18], [4.68, -5.56, 35.37], [2.96, -4.8, 35.36], [3.14, -3.12, 34.49], [1.42, -2.36, 34.5], [4.02, -7.02, 32.69], [2.3, -6.26, 32.68], [2.48, -4.59, 31.81], [0.76, -3.82, 31.82], [4.69, -5.58, 30.0], [2.97, -4.81, 29.99], [3.13, -3.14, 29.14], [1.42, -2.4, 29.13], [4.01, -7.05, 27.29], [2.29, -6.27, 27.32], [2.53, -4.64, 26.48], [0.82, -3.86, 26.26], [8.32, -8.93, 43.17], [6.71, -8.22, 43.36], [6.9, -6.55, 42.61], [5.18, -5.79, 42.55], [9.07, -7.51, 40.69], [7.36, -6.75, 40.72], [7.55, -5.08, 39.86], [5.82, -4.31, 39.87], [8.42, -8.98, 38.05], [6.7, -8.21, 38.04], [6.88, -6.54, 37.17], [5.16, -5.77, 37.18], [9.08, -7.51, 35.37], [7.36, -6.75, 35.36], [7.54, -5.07, 34.49], [5.82, -4.31, 34.5], [8.42, -8.98, 32.69], [6.7, -8.21, 32.68], [6.88, -6.54, 31.81], [5.16, -5.77, 31.82], [9.09, -7.5, 29.99], [7.36, -6.74, 29.99], [7.56, -5.06, 29.13], [5.83, -4.3, 29.15], [8.46, -8.95, 27.37], [6.71, -8.29, 27.46], [6.88, -6.61, 26.59], [5.23, -5.86, 26.65], [-0.47, -5.03, 43.17], [11.11, -10.17, 43.36], [11.3, -8.5, 42.61], [9.58, -7.74, 42.55], [0.27, -3.61, 40.69], [11.75, -8.7, 40.72], [11.95, -7.03, 39.86], [10.22, -6.26, 39.87], [-0.38, -5.07, 38.05], [11.09, -10.16, 38.04], [11.28, -8.49, 37.17], [9.55, -7.72, 37.18], [0.28, -3.61, 35.37], [11.75, -8.7, 35.36], [11.94, -7.02, 34.49], [10.21, -6.26, 34.5], [-0.38, -5.07, 32.69], [11.09, -10.16, 32.68], [11.28, -8.49, 31.81], [9.55, -7.72, 31.82], [0.28, -3.6, 30.02], [11.75, -8.68, 30.0], [11.92, -6.99, 29.18], [10.21, -6.21, 29.1], [-0.37, -5.07, 27.28], [11.13, -10.1, 27.26], [11.14, -8.34, 26.57], [9.47, -7.68, 26.54]], "relaxed_positions_A": [[2.54, -3.17, 7.65], [0.99, -1.87, 7.04], [-0.33, -6.45, 8.28], [-1.21, -4.33, 8.58], [0.09, -2.46, 8.99], [1.39, -6.59, 9.7], [2.63, -4.79, 10.28], [1.31, -3.05, 10.84], [2.64, -1.28, 11.44], [-1.35, -5.38, 12.04], [0.0, -3.62, 12.63], [3.96, -1.84, 13.25], [0.0, -0.1, 13.8], [1.35, -4.19, 14.39], [2.64, -2.43, 14.98], [1.32, -0.68, 15.54], [0.0, -4.76, 16.16], [3.92, -3.0, 16.75], [0.0, -1.24, 17.34], [1.32, -5.31, 17.96], [2.64, -3.57, 18.51], [1.35, -1.81, 19.1], [-0.0, -5.89, 19.67], [-1.32, -4.16, 20.25], [0.05, -2.43, 20.9], [1.3, -6.38, 21.41], [2.86, -4.71, 22.15], [1.41, -3.0, 22.69], [-0.09, -6.96, 23.11], [-1.3, -5.23, 23.88], [0.19, -3.61, 24.52], [1.64, -7.28, 24.47], [5.18, -9.02, 7.65], [3.62, -7.72, 7.04], [4.95, -6.45, 8.28], [4.07, -4.33, 8.58], [5.36, -2.46, 8.99], [6.67, -6.59, 9.7], [7.91, -4.79, 10.28], [6.59, -3.05, 10.84], [5.28, -7.13, 11.44], [3.92, -5.38, 12.04], [5.28, -3.62, 12.63], [6.6, -7.69, 13.25], [2.64, -5.95, 13.8], [6.63, -4.19, 14.39], [5.28, -8.28, 14.98], [3.96, -6.54, 15.54], [5.28, -4.76, 16.16], [6.56, -8.85, 16.75], [2.64, -7.09, 17.34], [6.6, -5.31, 17.96], [7.92, -3.57, 18.51], [3.99, -7.66, 19.1], [5.28, -5.9, 19.69], [3.98, -4.14, 20.25], [2.62, -8.19, 20.89], [6.57, -6.43, 21.46], [7.96, -4.67, 22.01], [4.04, -8.73, 22.62], [5.22, -6.9, 23.2], [4.14, -5.01, 24.03], [5.62, -3.22, 24.58], [6.62, -7.98, 24.67], [10.46, -9.02, 7.65], [8.9, -7.72, 7.04], [10.23, -6.45, 8.28], [9.35, -4.33, 8.58], [8.0, -8.32, 8.99], [11.94, -6.59, 9.7], [10.55, -10.64, 10.28], [9.22, -8.9, 10.84], [10.55, -7.13, 11.44], [9.2, -5.38, 12.04], [7.92, -9.47, 12.63], [11.87, -7.69, 13.25], [7.92, -5.95, 13.8], [9.27, -10.04, 14.39], [10.55, -8.28, 14.98], [9.24, -6.54, 15.54], [10.55, -4.76, 16.16], [11.84, -8.85, 16.75], [7.92, -7.09, 17.34], [11.87, -5.31, 17.96], [10.55, -9.42, 18.51], [9.27, -7.66, 19.1], [10.56, -5.9, 19.68], [9.27, -4.13, 20.23], [7.95, -8.23, 20.95], [11.8, -6.56, 21.43], [10.61, -10.7, 22.02], [9.19, -9.06, 22.74], [10.4, -7.21, 23.11], [9.13, -5.5, 23.77], [8.0, -9.88, 24.56], [12.06, -7.61, 24.59], [5.24, -4.05, 43.19], [3.64, -3.34, 43.38], [1.19, -7.52, 42.63], [-0.54, -6.76, 42.57], [3.36, -8.48, 40.72], [1.64, -7.72, 40.75], [1.84, -6.05, 39.89], [0.11, -5.29, 39.89], [5.34, -4.1, 38.08], [3.62, -3.33, 38.07], [1.17, -7.51, 37.2], [-0.56, -6.75, 37.21], [3.37, -8.48, 35.4], [1.64, -7.72, 35.39], [1.83, -6.05, 34.52], [0.1, -5.28, 34.53], [5.34, -4.1, 32.71], [3.62, -3.33, 32.7], [1.17, -7.51, 31.83], [-0.56, -6.75, 31.84], [3.34, -8.49, 30.05], [1.62, -7.72, 30.01], [1.83, -6.04, 29.17], [0.11, -5.25, 29.15], [5.34, -4.19, 27.36], [3.62, -3.36, 27.31], [0.99, -7.44, 26.6], [1.98, -0.88, 26.64], [9.64, -6.0, 43.19], [8.03, -5.29, 43.38], [5.59, -9.47, 42.63], [3.86, -8.71, 42.57], [7.75, -10.43, 40.72], [6.04, -9.67, 40.75], [6.23, -8.0, 39.89], [4.5, -7.24, 39.89], [9.74, -6.05, 38.08], [8.02, -5.28, 38.07], [5.56, -9.46, 37.2], [3.84, -8.7, 37.21], [7.76, -10.43, 35.4], [6.04, -9.67, 35.39], [6.22, -8.0, 34.52], [4.5, -7.23, 34.53], [9.74, -6.05, 32.71], [8.02, -5.28, 32.7], [5.56, -9.46, 31.83], [3.84, -8.7, 31.84], [7.76, -10.42, 30.04], [6.04, -9.69, 30.05], [6.19, -8.01, 29.22], [4.46, -7.28, 29.16], [9.77, -6.0, 27.24], [8.05, -5.23, 27.26], [5.52, -9.37, 26.53], [6.4, -2.95, 26.3], [0.85, -2.1, 43.19], [12.43, -7.24, 43.38], [9.98, -11.42, 42.63], [8.26, -10.66, 42.57], [-1.04, -6.53, 40.72], [10.44, -11.62, 40.75], [10.63, -9.95, 39.89], [8.9, -9.19, 39.89], [0.95, -2.14, 38.08], [12.42, -7.23, 38.07], [9.96, -11.41, 37.2], [8.24, -10.65, 37.21], [-1.03, -6.53, 35.4], [10.44, -11.62, 35.39], [10.62, -9.95, 34.52], [8.9, -9.18, 34.53], [0.95, -2.14, 32.71], [12.42, -7.23, 32.7], [9.96, -11.41, 31.83], [8.24, -10.65, 31.84], [-1.01, -6.54, 30.0], [10.46, -11.62, 30.02], [10.65, -9.94, 29.15], [8.93, -9.21, 29.19], [0.93, -2.16, 27.34], [12.41, -7.22, 27.42], [10.09, -11.47, 26.5], [8.4, -10.57, 26.28], [3.93, -6.98, 43.19], [2.32, -6.26, 43.38], [2.51, -4.59, 42.63], [0.78, -3.83, 42.57], [4.68, -5.55, 40.72], [2.96, -4.79, 40.75], [3.15, -3.12, 39.89], [1.43, -2.36, 39.89], [4.02, -7.02, 38.08], [2.3, -6.26, 38.07], [2.49, -4.58, 37.2], [0.76, -3.82, 37.21], [4.68, -5.56, 35.4], [2.96, -4.8, 35.39], [3.15, -3.12, 34.52], [1.42, -2.36, 34.53], [4.02, -7.02, 32.71], [2.3, -6.26, 32.7], [2.49, -4.58, 31.83], [0.76, -3.82, 31.84], [4.7, -5.58, 30.01], [2.98, -4.81, 30.02], [3.14, -3.14, 29.16], [1.42, -2.4, 29.16], [4.01, -7.05, 27.3], [2.29, -6.27, 27.35], [2.54, -4.64, 26.49], [0.83, -3.86, 26.27], [8.32, -8.93, 43.19], [6.72, -8.22, 43.38], [6.91, -6.54, 42.63], [5.18, -5.78, 42.57], [9.07, -7.51, 40.72], [7.36, -6.75, 40.75], [7.55, -5.07, 39.89], [5.82, -4.31, 39.89], [8.42, -8.97, 38.08], [6.7, -8.21, 38.07], [6.88, -6.53, 37.2], [5.16, -5.77, 37.21], [9.08, -7.51, 35.4], [7.36, -6.75, 35.39], [7.54, -5.07, 34.52], [5.82, -4.31, 34.53], [8.42, -8.97, 32.71], [6.7, -8.21, 32.7], [6.88, -6.53, 31.83], [5.16, -5.77, 31.84], [9.1, -7.5, 30.01], [7.36, -6.74, 30.01], [7.56, -5.06, 29.14], [5.83, -4.3, 29.18], [8.47, -8.95, 27.38], [6.7, -8.3, 27.48], [6.88, -6.62, 26.6], [5.23, -5.86, 26.69], [-0.47, -5.03, 43.19], [11.11, -10.17, 43.38], [11.3, -8.49, 42.63], [9.58, -7.73, 42.57], [0.28, -3.6, 40.72], [11.76, -8.7, 40.75], [11.95, -7.02, 39.89], [10.22, -6.26, 39.89], [-0.37, -5.07, 38.08], [11.1, -10.16, 38.07], [11.28, -8.48, 37.2], [9.56, -7.72, 37.21], [0.29, -3.61, 35.4], [11.76, -8.7, 35.39], [11.94, -7.02, 34.52], [10.22, -6.26, 34.53], [-0.37, -5.07, 32.71], [11.1, -10.16, 32.7], [11.28, -8.48, 31.83], [9.56, -7.72, 31.84], [0.28, -3.6, 30.04], [11.75, -8.68, 30.03], [11.93, -6.99, 29.2], [10.21, -6.2, 29.12], [-0.36, -5.07, 27.3], [11.14, -10.1, 27.28], [11.14, -8.34, 26.58], [9.48, -7.68, 26.58]], "largest_force_eV_per_A": 0.058}, "notes_on_the_results": {"warnings": ["Another arrangement ties with the reported one, so its values could have come first.", "The comparison with measurements was made on an earlier build than this pair's runs, and wasn't repeated on theirs."]}, "run_times": ["structure search with the learned potential PET-MAD and D3 (264 atoms): 795 s on 16 vCPUs (AMD EPYC).", "r²SCAN+rVV10 potentials and edges of a bulk crystal in our DFT code, 2 runs (4 to 8 atoms): 4 to 6 s each on 16 vCPUs (AMD EPYC).", "HSE06 band edges of a bulk crystal in our DFT code, 2 runs (4 to 8 atoms): 8 to 15 s each on 16 vCPUs (AMD EPYC, Intel Xeon).", "r²SCAN+rVV10 relaxation of a slab in our DFT code, 5 runs (96 to 264 atoms): 85 to 1,656 s each on 16 vCPUs (AMD EPYC).", "r²SCAN+rVV10 single point of a slab in our DFT code, 5 runs (96 to 264 atoms): 46 to 454 s each on 16 vCPUs (AMD EPYC).", "structure search with the learned potential PET-MAD and D3 (264 atoms): 685 s on 16 vCPUs (AMD EPYC).", "r²SCAN+rVV10 single point of a slab in our DFT code, 2 runs (264 atoms): 235 to 388 s each on 16 vCPUs (AMD EPYC, Intel Xeon).", "r²SCAN+rVV10 single point of a slab in our DFT code, 4 runs (96 to 168 atoms): 102 to 209 s each on 8 vCPUs (Intel Xeon).", "potentials and band edges of a bulk crystal in our DFT code, in r²SCAN+rVV10, 2 runs (4 to 8 atoms): 5 to 7 s each on 16 vCPUs (Intel Xeon).", "r²SCAN+rVV10 relaxation of a slab in our DFT code (264 atoms): 505 s on 32 vCPUs (Intel Xeon).", "r²SCAN+rVV10 relaxation of a slab in our DFT code, 2 runs (96 to 168 atoms): 77 to 112 s each on 16 vCPUs (AMD EPYC, Intel Xeon).", "HSE06 band edges of CuAlS₂, at listed points and over the zone, in our DFT code (8 atoms): 19 s on 16 vCPUs (AMD EPYC).", "HSE06 band edges of AlN, at listed points and over the zone, in our DFT code (4 atoms): 10 s on 16 vCPUs (AMD EPYC)."]}